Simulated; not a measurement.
{"formula": "Ba3Al2S6", "space_group": "C2/c", "property": "Bader charges", "method": {"name": "r²SCAN+rVV10, with Bader's analysis of the density", "program": "our DFT code", "known_error": "In our tests on over 100 crystals, our DFT code's and VASP's mean charges of an element differed by 0.01 e in the median, and by about 0.3 e at most, in perchlorates, where our DFT code's match a calculation with all the electrons."}, "notes": ["Sites are numbered by element in the order of the structure's list, and are given only where an element's atoms differ by 0.05 e or more.", "A Bader charge is not an oxidation state: in a salt it's usually smaller, and in an alloy it also counts how the atoms share the space.", "Our own script averages the atoms' charges, and gives any maximum of the density on a bond between two like atoms of a non-metal or metalloid to those atoms.", "The remaining notes are on the crystal's structure and ground state.", "The gap in r²SCAN+rVV10 is typically 20 to 30% too narrow, by our tests."], "structure": {"cell": {"a": 9.053, "b": 14.452, "c": 8.983, "beta": 91.94}, "sites": [["Ba", "4e", 0, 0.0358, 0.25], ["Ba", "8f", 0.0987, 0.3627, 0.01], ["Al", "8f", 0.1831, 0.1652, 0.5672], ["S", "8f", 0.0587, 0.1433, 0.9565], ["S", "8f", 0.1833, 0.4503, 0.3366], ["S", "8f", 0.2273, 0.3069, 0.6675]], "relaxed_in": "r²SCAN+rVV10", "starting_structure": "a guess, made by putting other elements into another crystal's structure, and relaxing or resizing it with learned potentials"}, "values": {"mean_charges_e": {"Ba": 1.52, "Al": 2.34, "S": -1.54}, "charges_of_unlike_sites_e": {"S1": -1.51, "S2": -1.51, "S3": -1.59}, "mean_basin_volumes_Å3": {"Ba": 27.2, "Al": 5.0, "S": 33.7}}, "ground_state": {"method": "r²SCAN+rVV10", "program": "our DFT code", "energy_above_hull_meV_per_atom": 3, "magnetic_order": "none"}, "run_times": {"this_property": ["Our DFT code, r²SCAN+rVV10 single point with Bader charges (22 atoms, 72 k-points): 21 s on 16 vCPUs (AMD EPYC)."]}}